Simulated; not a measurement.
{"formula": "LaCu8Al4", "space_group": "I4/mmm", "property": "Bader charges", "method": {"name": "r²SCAN, with Bader's analysis of the density", "program": "our DFT code", "known_error": "In our tests on over 100 crystals, our DFT code's and VASP's mean charges of an element differed by 0.01 e in the median, and by about 0.3 e at most, in perchlorates, where our DFT code's match a calculation with all the electrons."}, "notes": ["Sites are numbered by element in the order of the structure's list, and are given only where an element's atoms differ by 0.05 e or more.", "A Bader charge is not an oxidation state: in a salt it's usually smaller, and in an alloy it also counts how the atoms share the space.", "Our own script averages the atoms' charges, and gives any maximum of the density on a bond between two like atoms of a non-metal or metalloid to those atoms.", "Electrons between the atoms, as in an electride, count as an atom's unless the density has a maximum there."], "structure": {"cell": {"a": 8.641, "c": 5.05}, "sites": [["La", "2a", 0, 0, 0], ["Cu", "8i", 0.3545, 0, 0], ["Cu", "8j", 0.2703, 0.5, 0], ["Al", "8f", 0.25, 0.25, 0.25]], "relaxed_in": "r²SCAN", "starting_structure": "a guess, made by putting other elements into a known structure and scaling its cell"}, "values": {"mean_charges_e": {"La": 1.43, "Cu": -0.68, "Al": 1.0}, "charges_of_unlike_sites_e": {"Cu1": -0.42, "Cu2": -0.94}, "mean_basin_volumes_Å3": {"La": 20.2, "Cu": 16.0, "Al": 10.1}}, "ground_state": {"method": "r²SCAN", "program": "our DFT code", "energy_above_hull_meV_per_atom": 124, "magnetic_order": "none"}, "run_times": {"this_property": ["Our DFT code, r²SCAN single point with Bader charges (13 atoms, 500 k-points): 52 s on 4 vCPUs (AMD EPYC)."]}}